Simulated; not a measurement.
{"formula": "K2RaF4", "space_group": "I4_1/amd", "property": "effective masses", "method": {"name": "r²SCAN without spin–orbit coupling or phonons, as the bare bands' conductivity masses, averaged over each edge's carriers at 300 K", "program": "The DFT code and BoltzTraP2 26.3.1", "known_error": "In our tests against HSE06 with spin–orbit coupling, r²SCAN's mean masses were 8% off for the electrons of 12 semiconductors and 13% off for the holes of nine, which were mostly too light."}, "notes": ["A carrier's mass is the harmonic mean over directions.", "The distance to the next band is the least at one k-point, among the states within 0.1 eV of the edge.", "Spin–orbit coupling on its heavy atoms can change the masses markedly.", "Values are capped at 50 mₑ. A heavier mass is only rough, and the interpolation's noise can make it far too light.", "The remaining notes are on the crystal's structure and ground state.", "Nearly all the compounds of Ra from which the hull is built are copies of like elements' compounds, so a missing competing phase is likelier than usual.", "The gap of a halide in r²SCAN is typically 25 to 35% too narrow, by our tests.", "With spin–orbit coupling a gap in r²SCAN is usually too narrow, so it needn't be nearer the real one than the gap without."], "structure": {"origin_choice": 2, "cell": {"a": 8.35, "c": 8.114}, "sites": [["K", "8c", 0, 0, 0], ["Ra", "4b", 0, 0.25, 0.375], ["F", "16h", 0, 0.0692, 0.6805]], "relaxed_in": "r²SCAN", "starting_structure": "a guess, made by putting other elements into another crystal's structure, with its cell estimated from like compounds, by learned potentials and a fit to DFT's volumes"}, "values": {"electron_mass_mₑ": 0.53, "electron_masses_by_direction_mₑ": {"in the ab plane": 0.52, "along c": 0.55}, "electron_density_of_states_mass_mₑ": 0.52, "effective_density_of_conduction_states_at_300_K_per_cm3": 9.5e+18, "conduction_bottom_at": "Γ", "distance_to_the_next_conduction_band_eV": 1.87, "hole_mass_mₑ": 2.4, "hole_masses_by_direction_mₑ": {"in the ab plane": 1.6, "along c": "over 50"}, "hole_density_of_states_mass_mₑ": 12, "effective_density_of_valence_states_at_300_K_per_cm3": 9.9e+20, "valence_top_at": "Γ", "distance_to_the_next_valence_band_eV": 0.0}, "ground_state": {"method": "r²SCAN", "program": "dft", "energy_above_hull_meV_per_atom": 45, "magnetic_order": "none"}, "notes_on_the_results": {"notes": ["Holes, whose edge lies at Γ: 1.60 mₑ in the ab plane and 63 along c, with a harmonic mean of 2.37. Their density-of-states mass, with all bands and valleys, is 11.6 mₑ. Two bands meet at the edge, to within 5 meV."]}, "run_times": {"this_property": ["r²SCAN single point with band energies, 2 runs (14 atoms, 32 k-points): 9 s (bands at 1 k-point) and 25 s (bands at 27 k-points) on 4 vCPUs (Intel Xeon).", "r²SCAN single point with band energies, 5 runs (14 atoms, 32 k-points): from 21 s (bands at 151 k-points) to 40 s (bands at 320 k-points) on 16 vCPUs (Intel Xeon), summing to 2.4 min.", "BoltzTraP2, band interpolation and Boltzmann transport (14 atoms, 9 bands, 523 irreducible k-points): 11 s on 4 vCPUs (AMD EPYC).", "Together these used 41 vCPU-minutes."]}}